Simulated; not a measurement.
{"title": "Diffusion of Rh through Ti₂AlC, as an interstitial", "series": ["Guests in Ti₂AlC, between the sites", "Rh in conducting carbides, between the sites"], "method": "Plane-wave PAW DFT in our DFT code, in a neutral periodic cell of the ideal crystal, of fixed size, at 0 K, with no zero-point energy or spin–orbit coupling. The learned potential PET-OMat-S 1.0 proposed starting structures, and gives none of the values. r²SCAN relaxed them with quicker settings: a 2×2×2 k-mesh, a smearing of 0.2 eV, coarser grids, larger cores for a host's late metals, and plane waves that fade out around 390 eV. r²SCAN's energies are single points at those structures, on a 6×6×5 mesh (interpolated from a coarser one) with that cutoff at 450 eV and a search for lower electronic and magnetic states, and are extrapolated from a smearing of 0.1 eV to none. PBEsol, RPBE and optB86b-vdW gave single points on the coarse mesh, with spin only where r²SCAN has moments and with those structures stretched to each one's own lattice, and take r²SCAN's correction for the mesh.", "search": "The potential found 23 forms and tried 62 paths between them. r²SCAN then made 23 relaxations, screened the saddles that could matter by single points, and made 13 climbing-image elastic bands, from bent starts. No saddle's vibrations were calculated. The search lets the guest push out a host atom that stays near, but adds no other defect to the ideal crystal. This is diffusion through the perfect lattice, while in a real film grain boundaries are often much faster.", "definitions": "The migration barrier is the highest saddle of the lowest path found on which the guest can travel without end, over the defect's lowest form. The highest saddle over the guest's own element is the solution energy plus the barrier. The guest comes from face-centred cubic Rh. The host's formation energy takes its carbon from diamond. A relaxation volume is by how much the defect would swell the crystal at a fixed shape (which the bulk modulus also assumes), and directions are on the conventional cell's three axes.", "known_errors": "Interstitials' barriers in compounds haven't been checked against measurements. In tests, a final mesh 1.6 times as dense moved 9 barriers by 0.01 eV on average (0.4% of their size, and 0.03 eV at most), and 21 vacancies' formation energies by 0.03 eV on average (1.4% of their size, and 0.13 eV at most). Cells of twice the size moved 14 barriers by 0.09 eV on average (3.0% of their size, and 0.39 eV at most), and 12 vacancies' formation energies by 0.07 eV on average (2.3% of their size, and 0.29 eV at most). VASP in our DFT code's place moved 7 barriers by 0.01 eV on average (0.3% of their size, and 0.02 eV at most), and 4 vacancies' formation energies by 0.01 eV on average (0.3% of their size, and 0.02 eV at most). The search can miss a lower path or form. Of 53 routes that a test searched again, twice as hard and with other potentials, 4 ended with a saddle or a resting form over 0.1 eV lower, and 2 with one that much higher, by up to 23% of the barrier. ", "host": {"name": "Ti₂AlC", "structure": "layered MAX phase", "space_group": "P6_3/mmc (194)", "r²SCAN lattice constants, Å": [3.055, 3.055, 13.717], "r²SCAN bulk modulus, GPa": 147, "supercell": "128 sites, at least 12.22 Å from their images", "formation energy, eV per atom": {"r²SCAN": -0.83, "PBEsol": -0.77, "RPBE": -0.74, "optB86b-vdW": -0.77}, "r²SCAN mean Bader charges, e": {"Ti": 1.45, "Al": -0.82, "C": -2.07}}, "values": {"migration barrier, eV": {"r²SCAN": 0.5, "PBEsol": 0.53, "RPBE": 0.47, "optB86b-vdW": 0.51}, "solution energy, eV": {"r²SCAN": -0.27, "PBEsol": -0.1, "RPBE": -0.15, "optB86b-vdW": -0.16}, "highest saddle over the guest's own element, eV": {"r²SCAN": 0.24, "PBEsol": 0.43, "RPBE": 0.33, "optB86b-vdW": 0.34}, "directions": "That barrier is for travel within the (0 0 1) plane or any equivalent.", "migration barrier in all three dimensions (an upper bound), eV": {"r²SCAN": 8.08, "PBEsol": 7.83, "RPBE": 7.51, "optB86b-vdW": 7.74}, "agreement": "r²SCAN, PBEsol, RPBE and optB86b-vdW put the migration barrier from 0.47 to 0.53 eV, a spread of 12% of r²SCAN's value."}, "rates": {"about": "Each is log₁₀ of a rate in s⁻¹, as ν exp(−E/kT) with that functional's energy. ν is 2.9 THz, the frequency in a sine-shaped well of the limiting hop's r²SCAN height, length and mass. That leaves out the entropy and the number of equivalent hops, which can add two or more decades, and an error of 0.1 eV is 0.75 decades at 400 °C.", "one interstitial's passages over the highest saddle": {"100 °C": {"r²SCAN": 5.7, "PBEsol": 5.3, "RPBE": 6.1, "optB86b-vdW": 5.6}, "400 °C": {"r²SCAN": 8.7, "PBEsol": 8.5, "RPBE": 8.9, "optB86b-vdW": 8.7}, "800 °C": {"r²SCAN": 10.1, "PBEsol": 10.0, "RPBE": 10.2, "optB86b-vdW": 10.1}}}, "the lowest form, in r²SCAN": {"form": "The guest lies off the sites, 1.14 Å from the nearest. Empty or shared site: Al (1.1 Å from the guest). An atom of Al lies off the sites, 2.31 Å from the guest.", "guest's nearest atoms' distances, Å": {"Al": [2.31, 2.37, 2.52, 2.86], "Ti": [2.6, 2.6, 2.93, 2.93]}, "guest's moment, μB": 0.0, "relaxation volume, Å³": 9.5, "atoms around the guest (x y z from it, Å)": "Al 1.44 -1.80 0.00; Al -1.43 1.89 0.00; Al 1.90 1.65 0.00; Ti -1.24 -0.21 2.28; Ti -1.25 -0.21 -2.28; Al -2.65 -1.06 0.00; Ti 1.84 -0.21 2.27; Ti 1.84 -0.20 -2.27; Ti 0.29 2.40 2.26; Ti 0.29 2.40 -2.26"}, "the highest saddle, in r²SCAN": {"on a hop in which": "the guest moves 1.63 Å", "guest's nearest atoms' distances, Å": {"Al": [2.29, 2.51, 2.52], "Ti": [2.51, 2.52]}, "guest's moment, μB": 0.0, "relaxation volume, Å³": 10.3, "atoms around the guest (x y z from it, Å)": "Al 1.98 -1.16 0.01; Ti -0.88 0.51 -2.29; Al -0.92 2.34 0.01; Al -2.49 -0.38 0.01; Ti -0.88 0.51 2.31; Al -0.85 -2.94 0.01; Al 2.12 2.21 0.01; Ti 2.21 0.49 -2.27; Ti 0.68 -2.17 -2.27; Ti 2.21 0.49 2.28; Ti 0.68 -2.17 2.28"}, "path": {"about": "Energies here are r²SCAN's with the quicker settings, over form A, which is the lowest with the final ones. These hops can be repeated without end, and each round advances the guest by 2.65 Å along [2 1 0] on average.", "forms": {"A": {"energy, eV": 0.0, "form": "The guest lies off the sites, 1.14 Å from the nearest. Empty or shared site: Al (1.1 Å from the guest). An atom of Al lies off the sites, 2.31 Å from the guest."}}, "hops": [{"from": "A", "to": "A", "in which": "the guest moves 1.63 Å", "top, eV": 0.47}, {"from": "A", "to": "A", "in which": "an atom of Al moves 1.41 Å, the guest moves 1.24 Å and an atom of Al moves 1.24 Å", "top, eV": 0.21}]}, "run_times": ["r²SCAN relaxation of the perfect supercell, in our DFT code (128 atoms): 74 s on 16 vCPUs (AMD EPYC).", "r²SCAN single points at the full cutoff, on the fine mesh with a search for lower electronic states, and on the coarse mesh, in our DFT code (128 atoms): 404 s on 32 vCPUs (AMD EPYC).", "single points in PBEsol, RPBE, optB86b-vdW, in our DFT code (128 atoms): 131 s on 8 vCPUs (AMD EPYC).", "relaxations of a reference crystal or molecule in each functional, in our DFT code, 10 runs (1 to 8 atoms): 5 to 40 s each on 8 vCPUs (AMD EPYC).", "a search for forms and paths with the learned potential PET-OMat-S 1.0, which only proposes structures (129 atoms): 1,018 s on 8 vCPUs (Intel Xeon).", "a stretch of the search for the lowest path, which is many r²SCAN relaxations and elastic bands, in our DFT code (129 atoms): 674 s on one H100.", "r²SCAN single points at the full cutoff, on the fine mesh with a search for lower electronic states, and on the coarse mesh, in our DFT code, 4 runs (129 atoms): 34 to 52 s each on one H100.", "single points in PBEsol, RPBE, optB86b-vdW, in our DFT code (129 atoms): 38 s on one H100."]}